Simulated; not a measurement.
{"formula": "CuSb2F12", "space_group": "P-1", "property": "magnetic ground state among collinear orders", "method": {"name": "r²SCAN+rVV10", "program": "dft", "known_error": "On insulators without a U in our tests, it told rightly whether a magnet has a net moment or is an antiferromagnet in 124 of 135, missed measured ordered moments by 0.4 μB on average, and gave an order to 9 of 22 that really have none. Its competing phases and elements may have used one too. Put on one zero, their energies agreed within 0.13 meV per atom in nine of ten, but about one magnetic run in fifty ended in another state."}, "notes": ["The moments are spins alone, and a site's is that within a sphere whose radius is about 0.4 of its atom's shortest bond.", "A label such as F2 counts that element's sites, in the structure's order.", "The values with spin–orbit coupling rest on a further run, with no atom moved and the spins started along c. All the others leave it out.", "Without a U, the gap in r²SCAN+rVV10 of a compound with moments on an open d shell can be several times too narrow."], "caution": "Some of these results are doubtful; see the notes after them.", "structure": {"cell": {"a": 4.925, "b": 5.277, "c": 8.494, "alpha": 75.34, "beta": 88.61, "gamma": 63.9}, "sites": [["Cu", "1a", 0, 0, 0], ["Sb", "2i", 0.2257, 0.5126, 0.7313], ["F", "2i", 0.1914, 0.2591, 0.2783], ["F", "2i", 0.1915, 0.2524, 0.9382], ["F", "2i", 0.1945, 0.2552, 0.6271], ["F", "2i", 0.2644, 0.7372, 0.8751], ["F", "2i", 0.2952, 0.7491, 0.5501], ["F", "2i", 0.3502, 0.7251, 0.2062]], "relaxed_in": "r²SCAN+rVV10", "starting_structure": "a guess, made by putting other elements into another crystal's structure, and relaxing or resizing it with learned potentials"}, "values": {"magnetic_order": "antiferromagnetic", "kind_of_order_is_decided_in_this_method": true, "net_moment_μB_per_formula_unit": 0.0, "site_moments_μB": {"Cu": [0.8, -0.8], "F2": [0.05, -0.05], "F4": [0.04, -0.04]}, "with_spin_orbit": {"sizes_of_spin_moments_μB": {"Cu": 0.8}}, "without_it_on_the_same_k_points": {"sizes_of_spin_moments_μB": {"Cu": 0.8}}, "list_of_orders": [{"order": "the ground state's order (spins opposed in all of the Cu–Cu pairs at 4.93 Å, all at 5.28 Å and none at 8.49 Å)", "energy_meV_per_magnetic_atom": -0.7}, {"order": "spins opposed in all of the Cu–Cu pairs at 4.93 Å, all at 5.28 Å and all at 8.49 Å", "energy_meV_per_magnetic_atom": -0.7}, {"order": "spins opposed in none of the Cu–Cu pairs at 4.93 Å, all at 5.28 Å and none at 8.49 Å", "energy_meV_per_magnetic_atom": -0.6}, {"order": "spins opposed in none of the Cu–Cu pairs at 4.93 Å, all at 5.28 Å and all at 8.49 Å", "energy_meV_per_magnetic_atom": -0.6}, {"order": "parallel spins", "energy_meV_per_magnetic_atom": 0}]}, "ground_state": {"method": "r²SCAN+rVV10", "program": "dft", "energy_above_hull_meV_per_atom": 0}, "notes_on_the_results": {"notes": ["By their coarse meshes of k-points, the list's energies can be several meV off.", "The lowest orders that were compared lie within 1 meV per magnetic atom of each other, so in this method the crystal would order only below about 10 K, if at all, unless other pairs of spins couple more strongly.", "Spins are opposed in all of the Cu–Cu pairs at 4.93 Å and in all at 5.28 Å. The spins form alternating (110) layers, 4.3 Å apart.", "This is the lowest state found from nine collinear starts. The list's distances and energies, per Cu, are from rougher runs with fewer k-points, on the structure relaxed from parallel spins. With the full k-points, and relaxed only where that promised a gain, this state lies 0.7 meV per Cu below parallel spins. Relaxing this order promised next to no gain, so its structure is the one to which the parallel start relaxed. The list leaves out further states, from 0.0 up."]}}